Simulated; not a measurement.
{"material": "R-3m Y₂C(10-14) on Pbca ZnAs(100)", "family": "metals on semiconductors and insulators", "design": {"substrate": "ZnAs", "film": "Y2C", "fit": 1}, "method": "One abrupt interface between two stoichiometric slabs in vacuum, at 0 K, with the film strained to the substrate. Indices are on the axes of each space group's standard setting. Each crystal was relaxed beforehand in r²SCAN+rVV10 in VASP. The learned potential PET-MAD ranked its faces and endings, and with D3 chose the arrangement, and but for magnetic metals and some other magnets set the film's thinning and inner displacements and each slab's far face, which DFT holds as they are. r²SCAN+rVV10 in our DFT code (PAW, 480 eV, dipole correction) relaxed up to 6 Å on each side of the interface, and the same atoms of each slab alone, for up to three pairs of endings. The values are those of the pair with the highest work of separation less the cost of its two cuts, which is the potential's less what the bare slabs gain in DFT. Band edges are those of the unstrained bulk crystals in HSE06, plus any spin–orbit shift, lined up by the atoms' potentials in each slab's middle, and followed to the interface along any field there. The spin–orbit shifts of ZnAs are from r²SCAN in VASP.", "check_against_measurements": {"summary": "The barriers were compared with published measurements on 249 pairs, whatever face was measured and with a pair's two barriers related by its measured gap, and were 0.45 eV off for electrons and 0.53 for holes (root mean square), with the largest misses on wide gaps. Their differences between two substrates under one metal beat predicting none, though for electrons only narrowly without the gaps of over 5 eV, but those between two metals on one substrate didn't: they were 0.44 eV off against 0.38, though 70% of those measured at 0.2 eV or more had the right sign. The works were compared with those of 62 pairs, mostly from liquid drops on ceramics or glass and then raised by 28% (the median by which the solid metals' calculated surface energies exceed their liquids' measured surface tensions), and were 0.76 J/m² too high on average, most of all on nitrides, SiC and diamond, and their differences were worse than predicting none (1.04 against 0.54 J/m²). The dipole is unchecked. Where two metals' barriers were calculated to differ by 0.65 eV or more, the measured difference was typically a third of that, so a ranking of metals is the calculation's, and may not hold in real contacts. The 25 electron barriers that were calculated at 0.6 eV or less, with 1.5 eV or more for holes, were 0.5 eV too low on average. About a fifth of the library was added after this comparison: most of its magnets, ordered alloys and semimetals, every crystal of over 24 atoms, and those with Pr, Nd or a noble gas. Eleven electron barriers with those metals, seven of them Cr's, were then 0.77 eV off, or 0.43 without Cr on BN, which was 2.2 eV too low. Three more were stopped unfinished.", "properties": {"electron barrier": {"bar": "missed, with an error in a change of substrate of 0.63 eV, against a bar of 0.40 and 1.31 for predicting no change", "least_change_taken_as_resolved": "0.65 eV"}, "hole barrier": {"bar": "missed, with an error in a change of substrate of 0.80 eV, against a bar of 0.40 and 1.71 for predicting no change", "least_change_taken_as_resolved": "0.8 eV"}}, "failed": {"a barrier's change between two metals on one substrate": "an error of 0.44 eV, against a bar of 0.40 and 0.38 for predicting no change", "work of separation": "an error in a change of 1.04 J/m², against a bar of 0.45 and 0.54 for predicting no change"}}, "known_limit": "Against measurements of liquid metals on crystals with a gap, this method's works of separation did worse than predicting no change. They are those of ideal, clean faces, and can be many times the measured ones, above all on diamond, SiC and nitrides.", "warnings": ["Nothing tests how far the two crystals would react in time, or whether this interface could be grown. Other faces, endings or oxygen contents can give very different values."], "caution": "Some of these results are doubtful; see the notes after them.", "substrate": {"formula": "ZnAs", "space_group": "Pbca", "lattice_lengths_A": [5.661, 7.215, 7.531], "face": "(100)", "cells_in_the_ending": 1, "outer_planes_before_relaxing": "As₂, Zn₂ at 0.6 Å, Zn₂ at 1.0 Å, As₂ at 1.6 Å", "on_the_relaxed_bare_face": "each element's outermost atom lies at a depth of 0.0 Å for As and 1.1 Å for Zn", "hse06_gap_eV": 0.91, "r2scan_rvv10_gap_without_spin_orbit_coupling_eV": 0.78, "spin_orbit_coupling_included": true, "bare_ionisation_energy_eV": 5.19, "bare_electron_affinity_eV": 4.28}, "film": {"formula": "Y2C", "space_group": "R-3m", "lattice_lengths_A": [3.61, 3.61, 18.305], "face": "(10-14)", "cells_in_the_ending": 1, "outer_planes_before_relaxing": "Y₂C, Y₂C at 2.7 Å", "on_the_relaxed_bare_face": "each element's outermost atom lies at a depth of 0.0 Å for Y and 0.2 Å for C", "note": "The lattice lengths are the unstrained crystal's, and the bare levels the strained film's.", "bare_work_function_eV": 2.82}, "fit": "2 cells of Y₂C(10-14) on 1 of ZnAs(100), with [1-210] along [010], in 54.3 Å² and 94 atoms; the film is strained by +1.9% and −0.1% in the plane and −0.7% along its normal", "values": {"electron_barrier_eV": 0.55, "hole_barrier_eV": 0.36, "work_of_separation_J_per_m2": 2.3, "shortest_distance_across_A": 1.96, "interface_dipole_eV": -2.01}, "standard_errors": {}, "definitions": {"electron_barrier_eV": "The substrate's conduction edge less the Fermi level.", "hole_barrier_eV": "The Fermi level less the substrate's valence edge.", "work_of_separation_J_per_m2": "The energy to part the interface into two relaxed slabs, with the film still strained.", "shortest_distance_across_A": "The shortest distance between an atom of the substrate and one of the film.", "interface_dipole_eV": "How far joining raises the film's levels against the substrate's, from where a common vacuum level puts them."}, "search": ["the learned potential PET-MAD, with D3's dispersion, relaxed 32 placings, and has a work of separation of 2.44 J/m² for this one", "ZnAs ends, before relaxing and in one cell of its face, in As₂, Zn₂ at 0.6 Å, Zn₂ at 1.0 Å, As₂ at 1.6 Å", "Y₂C ends, before relaxing and in one cell of its face, in Y₂C, Y₂C at 2.7 Å"], "other_endings": [], "bonding": "shortest distance across 1.96 Å (C–As, the film's atom first); contacts within 1.17 times their covalent radii and 0.7 Å of both atoms' shortest: C–As 1.8 per nm² at 1.96 Å, C–Zn 1.8 per nm² at 2.10 Å, Y–As 14.7 per nm² at 2.77–3.41 Å, Y–Zn 16.6 per nm² at 2.82–3.44 Å", "structure": {"cell_A": [[7.215, 0.0, 0.0], [0.0, 7.531, 0.0], [0.0, 0.0, 48.0]], "symbols": "As As Zn Zn Zn Zn As As As As Zn Zn Zn Zn As As As As Zn Zn Zn Zn As As As As Zn Zn Zn Zn As As As As Zn Zn Zn Zn As As As As Zn Zn Zn Zn As As As As Zn Zn Zn Zn As As As As Zn Zn Zn Zn As As Y C Y Y C Y Y C Y Y C Y Y C Y Y C Y Y C Y Y C Y Y C Y Y C Y", "substrate_atoms": 64, "positions_from_the_learned_potential_A": [[4.18, 4.56, 7.29], [6.65, 0.8, 7.29], [0.92, 2.31, 8.39], [2.69, 6.08, 8.38], [6.12, 4.93, 8.69], [4.72, 1.16, 8.7], [3.15, 3.08, 8.96], [0.46, 6.85, 8.97], [4.13, 6.82, 10.35], [6.7, 3.06, 10.35], [0.83, 0.99, 10.98], [2.78, 4.75, 10.97], [6.38, 6.52, 11.3], [4.44, 2.76, 11.31], [3.08, 0.78, 11.94], [0.54, 4.55, 11.94], [4.14, 4.53, 13.18], [6.68, 0.76, 13.18], [0.84, 2.76, 13.74], [2.77, 6.53, 13.74], [6.38, 4.77, 14.18], [4.44, 1.0, 14.18], [3.07, 3.0, 14.73], [0.53, 6.77, 14.73], [4.14, 6.77, 16.01], [6.68, 3.0, 16.01], [0.84, 1.0, 16.57], [2.77, 4.77, 16.57], [6.38, 6.53, 17.01], [4.44, 2.76, 17.01], [3.07, 0.76, 17.56], [0.53, 4.53, 17.56], [4.14, 4.53, 18.84], [6.68, 0.76, 18.84], [0.84, 2.76, 19.4], [2.77, 6.53, 19.4], [6.38, 4.77, 19.84], [4.44, 1.0, 19.84], [3.07, 3.0, 20.39], [0.53, 6.77, 20.39], [4.14, 6.77, 21.67], [6.68, 3.0, 21.67], [0.84, 1.0, 22.23], [2.77, 4.77, 22.23], [6.38, 6.53, 22.67], [4.44, 2.76, 22.67], [3.07, 0.76, 23.22], [0.53, 4.53, 23.22], [4.06, 4.63, 24.47], [6.73, 0.69, 24.56], [0.67, 2.8, 25.06], [2.83, 6.64, 25.27], [6.35, 4.95, 25.35], [4.52, 1.28, 25.24], [2.95, 2.97, 25.84], [0.64, 6.97, 26.36], [4.18, 6.57, 27.73], [6.59, 3.14, 27.23], [0.39, 1.09, 28.33], [3.92, 5.06, 29.61], [6.55, 5.51, 27.98], [4.13, 3.48, 27.77], [3.84, 1.23, 28.78], [0.35, 5.09, 30.22], [5.75, 0.08, 40.71], [0.33, 1.65, 40.52], [5.75, 3.36, 40.57], [3.95, 1.82, 38.12], [5.75, 3.52, 38.13], [0.35, 5.23, 38.07], [5.76, 3.6, 35.66], [0.35, 5.31, 35.58], [5.76, 7.01, 35.5], [3.95, 5.37, 33.06], [5.76, 7.06, 33.06], [0.35, 1.22, 32.87], [5.73, 7.16, 30.57], [3.95, 1.31, 30.72], [5.81, 2.92, 30.09], [2.14, 0.08, 40.71], [3.94, 1.65, 40.52], [2.14, 3.36, 40.57], [0.34, 1.82, 38.12], [2.14, 3.52, 38.13], [3.95, 5.23, 38.07], [2.15, 3.6, 35.66], [3.96, 5.31, 35.58], [2.15, 7.01, 35.5], [0.35, 5.36, 33.1], [2.14, 7.06, 33.05], [3.95, 1.25, 32.99], [2.16, 7.16, 30.53], [0.35, 1.26, 30.42], [2.12, 2.94, 30.27]], "relaxed_positions_A": [[4.18, 4.56, 7.29], [6.65, 0.8, 7.29], [0.92, 2.31, 8.39], [2.69, 6.08, 8.38], [6.12, 4.93, 8.69], [4.72, 1.16, 8.7], [3.15, 3.08, 8.96], [0.46, 6.85, 8.97], [4.13, 6.82, 10.35], [6.7, 3.06, 10.35], [0.83, 0.99, 10.98], [2.78, 4.75, 10.97], [6.38, 6.52, 11.3], [4.44, 2.76, 11.31], [3.08, 0.78, 11.94], [0.54, 4.55, 11.94], [4.14, 4.53, 13.18], [6.68, 0.76, 13.18], [0.84, 2.76, 13.74], [2.77, 6.53, 13.74], [6.38, 4.77, 14.18], [4.44, 1.0, 14.18], [3.07, 3.0, 14.73], [0.53, 6.77, 14.73], [4.14, 6.77, 16.01], [6.68, 3.0, 16.01], [0.84, 1.0, 16.57], [2.77, 4.77, 16.57], [6.38, 6.53, 17.01], [4.44, 2.76, 17.01], [3.07, 0.76, 17.56], [0.53, 4.53, 17.56], [4.14, 4.53, 18.84], [6.68, 0.76, 18.84], [0.84, 2.76, 19.4], [2.77, 6.53, 19.4], [6.38, 4.77, 19.84], [4.44, 1.0, 19.84], [3.07, 3.0, 20.39], [0.53, 6.77, 20.39], [4.14, 6.77, 21.67], [6.68, 3.0, 21.67], [0.84, 1.0, 22.23], [2.77, 4.77, 22.23], [6.38, 6.53, 22.67], [4.44, 2.76, 22.67], [3.07, 0.76, 23.22], [0.53, 4.53, 23.22], [4.01, 4.62, 24.46], [6.72, 0.62, 24.56], [0.65, 2.76, 25.03], [2.92, 6.74, 25.28], [6.32, 4.88, 25.3], [4.72, 1.44, 25.6], [2.9, 2.97, 25.84], [0.7, 7.03, 26.38], [4.13, 6.48, 27.79], [6.37, 3.05, 27.1], [0.43, 1.24, 28.28], [3.88, 5.11, 29.79], [6.52, 5.46, 27.85], [3.91, 3.74, 27.82], [3.83, 1.37, 28.75], [0.39, 5.13, 30.06], [5.73, -0.03, 40.64], [0.31, 1.54, 40.45], [5.73, 3.26, 40.49], [3.93, 1.71, 38.05], [5.73, 3.41, 38.06], [0.33, 5.12, 38.0], [5.74, 3.5, 35.59], [0.33, 5.2, 35.51], [5.75, 6.9, 35.43], [3.94, 5.34, 33.0], [5.77, 7.04, 33.0], [0.33, 1.22, 32.87], [5.75, 7.22, 30.47], [3.96, 1.35, 30.7], [5.81, 2.98, 30.11], [2.12, -0.03, 40.64], [3.92, 1.54, 40.45], [2.13, 3.26, 40.49], [0.33, 1.71, 38.05], [2.13, 3.41, 38.06], [3.94, 5.12, 38.0], [2.13, 3.5, 35.59], [3.94, 5.2, 35.51], [2.14, 6.9, 35.43], [0.34, 5.32, 33.0], [2.12, 7.05, 33.01], [3.96, 1.22, 32.98], [2.14, 7.24, 30.46], [0.34, 1.32, 30.38], [2.13, 2.99, 30.42]], "largest_force_eV_per_A": 0.069}, "notes_on_the_results": {"warnings": ["The joined cell has rearranged, moving an atom of Zn in ZnAs by 2.2 Å, and another search could end elsewhere.", "The crystals have begun to react or mix, and the values include that. These atoms have lost at least half of their shortest bonds to their own crystal, and are bonded to the other: 1 Zn of ZnAs (from As to C), 1 Zn of ZnAs (from As to Y) and 1 As of ZnAs (from Zn to Y).", "The comparison with measurements had no search of the whole zone, and took every spin–orbit shift from r²SCAN, so it doesn't test how the edges of ZnAs are found here."]}, "run_times": ["structure search with the learned potential PET-MAD and D3 (94 atoms): 136 s on 16 vCPUs (Intel Xeon).", "r²SCAN+rVV10 potentials and edges of a bulk crystal in our DFT code (16 atoms): 7 s on 16 vCPUs (AMD EPYC).", "HSE06 band edges of a bulk crystal in our DFT code (16 atoms): 13 s on 16 vCPUs (AMD EPYC).", "r²SCAN+rVV10 relaxation of a slab in our DFT code, 3 runs (30 to 94 atoms): 31 to 301 s each on 16 vCPUs (AMD EPYC, Intel Xeon).", "r²SCAN+rVV10 single point of a slab in our DFT code, 3 runs (30 to 94 atoms): 34 to 273 s each on 16 vCPUs (Intel Xeon).", "HSE06 band edges of ZnAs, at listed points and over the zone, in our DFT code (16 atoms): 15 s on 16 vCPUs (AMD EPYC)."]}